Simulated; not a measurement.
{"series": "Paramagnetic In on a cation's site, where that cation's formal charge and the defect's charge add to +2, with S = 1/2", "what_changes": "the host or the site, and with them perhaps the atom that holds the spin", "about": "These values are gathered from the members' own records, and the series may have further members that aren't given here. A pair of members is compared in the methods that have both. The methods disagree on it if two put it in opposite orders, each by more than any stated margin, and it's otherwise too close to tell if one is within that margin. Signs are counted likewise. A percentage is null where the mean size is within the margin. Agreement between methods doesn't show that they're right.", "quantities": [{"quantity": "the isotropic hyperfine coupling of ¹¹⁵In, in MHz", "methods_and_checks": ["These are calculated by DFT in VASP, in HSE06, a dielectric-dependent PBE0, r²SCAN and PBEsol, all at HSE06's static structure, with no spin–orbit coupling. Even in the hybrids, a small isotropic part can be off by tens of per cent or more for that reason, as each record's tests on radicals show. Each cell has one k-point. For the same spin density a coupling goes as 1/S. Against measured couplings, HSE06's median error in size was 7% for nuclei other than transition-metal guests' own, which passed our check, and 39% for those, which missed it: d³ and d⁵ ions were too small, and the d⁷ and d⁸ ions of Co, Ni and Cu too large."], "members": [{"member": "In_Al(-1) in α-Al₂O₃", "note": "never the lowest charge", "HSE06": 11089.0, "DD-PBE0": 11178.0, "r²SCAN": 11307.0, "PBEsol": 9793.0}, {"member": "In_Hf(-2) in polar orthorhombic HfO₂", "note": "its own record has a further note; never the lowest charge", "HSE06": 12749.0, "DD-PBE0": 12570.0, "r²SCAN": 12406.0, "PBEsol": 11278.0}], "agreement": {"margin": 1.0, "all methods": {"on_each_member's_sign": {"agree": 2, "disagree": 0}, "on_each_pair's_order": {"agree": 1, "disagree": 0}}, "DD-PBE0 against HSE06": {"on_each_member's_sign": {"agree": 2, "disagree": 0}, "on_each_pair's_order": {"agree": 1, "disagree": 0}, "mean_difference": -45.0, "mean_absolute_difference_as_percent_of_the_mean_size": 1.1, "mean_absolute_difference_in_changes_between_members_as_percent_of_their_mean_size": 16.1}, "r²SCAN against HSE06": {"on_each_member's_sign": {"agree": 2, "disagree": 0}, "on_each_pair's_order": {"agree": 1, "disagree": 0}, "mean_difference": -62.5, "mean_absolute_difference_as_percent_of_the_mean_size": 2.4, "mean_absolute_difference_in_changes_between_members_as_percent_of_their_mean_size": 33.8}, "PBEsol against HSE06": {"on_each_member's_sign": {"agree": 2, "disagree": 0}, "on_each_pair's_order": {"agree": 1, "disagree": 0}, "mean_difference": -1380.0, "mean_absolute_difference_as_percent_of_the_mean_size": 11.6, "mean_absolute_difference_in_changes_between_members_as_percent_of_their_mean_size": 10.5}}}, {"quantity": "the net spin in the space that is nearer to the guest than to any other atom, in electrons", "methods_and_checks": ["These are calculated by DFT in VASP, in HSE06, a dielectric-dependent PBE0, r²SCAN and PBEsol, all at HSE06's static structure, with no spin–orbit coupling. Even in the hybrids, a small isotropic part can be off by tens of per cent or more for that reason, as each record's tests on radicals show. Each cell has one k-point. For the same spin density a coupling goes as 1/S. Against measured couplings, HSE06's median error in size was 7% for nuclei other than transition-metal guests' own, which passed our check, and 39% for those, which missed it: d³ and d⁵ ions were too small, and the d⁷ and d⁸ ions of Co, Ni and Cu too large."], "members": [{"member": "In_Al(-1) in α-Al₂O₃", "note": "never the lowest charge", "HSE06": 0.403, "DD-PBE0": 0.413, "r²SCAN": 0.395, "PBEsol": 0.34}, {"member": "In_Hf(-2) in polar orthorhombic HfO₂", "note": "its own record has a further note; never the lowest charge", "HSE06": 0.43, "DD-PBE0": 0.422, "r²SCAN": 0.401, "PBEsol": 0.365}], "agreement": {"margin": 0.02, "all methods": {"on_each_member's_sign": {"agree": 2, "disagree": 0}, "on_each_pair's_order": {"agree": 0, "disagree": 0, "too_close_to_tell": 1}}, "DD-PBE0 against HSE06": {"on_each_member's_sign": {"agree": 2, "disagree": 0}, "on_each_pair's_order": {"agree": 0, "disagree": 0, "too_close_to_tell": 1}, "mean_difference": 0.001, "mean_absolute_difference_as_percent_of_the_mean_size": 2.2, "mean_absolute_difference_in_changes_between_members_as_percent_of_their_mean_size": 66.7}, "r²SCAN against HSE06": {"on_each_member's_sign": {"agree": 2, "disagree": 0}, "on_each_pair's_order": {"agree": 0, "disagree": 0, "too_close_to_tell": 1}, "mean_difference": -0.0185, "mean_absolute_difference_as_percent_of_the_mean_size": 4.4, "mean_absolute_difference_in_changes_between_members_as_percent_of_their_mean_size": 77.8}, "PBEsol against HSE06": {"on_each_member's_sign": {"agree": 2, "disagree": 0}, "on_each_pair's_order": {"agree": 1, "disagree": 0}, "mean_difference": -0.064, "mean_absolute_difference_as_percent_of_the_mean_size": 15.4, "mean_absolute_difference_in_changes_between_members_as_percent_of_their_mean_size": 7.4}}}]}